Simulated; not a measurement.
{"reaction": "Pt(CH3)2(cod) + Si2H6 → PtH(CH3)(cod) + CH3SiH2SiH3", "what": "Exchange of ligands in the gas: CH3 on Pt changes places with H on the Si of Si2H6.", "abbreviations": {"cod": "1,5-cyclooctadiene, C8H12"}, "about": "One reaction of two uncharged molecules in the gas. The first is a precursor for atomic layer or chemical vapour deposition, a fragment of one or the product of its earlier exchanges, and the other a co-reactant, etchant, by-product or radical that it may meet. Such reactions run where doses overlap, and are only analogues of those on a surface. The reaction was listed by rule, so the same pair may react faster in another way, and its molecules may never have been made. Each is taken as a monomer, though some, such as BH3 and many of Al's, dimerise. Formulas show which atoms are joined, and no multiple bonds.", "method": {"program": "PySCF 2.15.1, in Gaussian basis sets with density fitting. Elements beyond Kr have scalar-relativistic core potentials, and lighter ones no relativity.", "search": "The learned potential OrbMol-v2 searched each molecule's shapes, conformers and spins. It sought the path from random guesses with the bonds half made, and by drawing the free molecules together, and followed each saddle down on both sides. Isomers of one complex are taken to interconvert freely.", "structures": "The lowest few forms of each molecule and the lowest path's saddles were relaxed in ωB97X-D3(BJ), in def2-TZVP with def2-SVP on C and H. So were that path's intermediates, and the reactants' complex and the deepest one where the potential binds them by over 34 kJ/mol, in one whole spin. That functional also gave the harmonic vibrations (by finite differences), the dipoles, the Mayer bond orders and the Hirshfeld charges, whose free atoms are spherical, spin-restricted Hartree–Fock ones.", "energies": "Single points on those structures in def2-TZVPD, with no counterpoise correction. ωB97M-V is the main method, and each molecule has the spin that is lowest in it. Open shells are unrestricted, and so is a singlet saddle, pair's complex or molecule with a partly filled d shell, where ωB97X-D3(BJ) finds that lower. Those states were tested for stability only in that functional, from which the others start. The d⁰ molecules of Cr, Ru and Os were tested too, unless a doubt says otherwise, but are taken as open shells only where all four functionals prefer that by 8 kJ/mol or more, since exact exchange favours it. Other singlet molecules are restricted and untested. r²SCAN has no exact exchange, and usually puts barriers too low. Spin–orbit coupling is left out, but for the levels of free O, OH and halogen atoms, which are from separate first-order PBE0 runs in our DFT code.", "thermal_terms": "Ideal gases at 1 bar, of rigid rotors with unscaled harmonic vibrations, each in one conformer. The entropy of modes under about 100 cm⁻¹ is damped by Grimme's formula. All the methods share these terms.", "rates": "Transition-state theory from the free reactants over each saddle, with Eckart's tunnelling. That is in series with their meeting, as hard spheres 5 Å across, and with the products' parting, by detailed balance with such a meeting (or for a single product, with its falling apart at kT/h). They're forward rates, in the limit of high pressure, with any complex in a steady state. An error of 10 kJ/mol changes one eightfold at 300 °C. The shared entropies' error can be tenfold too, and isn't in the spread."}, "known_errors": ["Against measurements on small molecules, ωB97M-V missed three of our five marks. Its reaction enthalpies are off by 7 kJ/mol on average (8%) in 27 cases with no transition metal, which passed, and by 20 (24%) in 14 with one, which missed. Its 16 rates of abstraction are off threefold on average, which passed. Its 12 other rates are off twentyfold, and their changes between like cases by 106%, which missed. The worst are its only two of transition metals: Ti(NMe2)4 with NH3 is ten million times too slow, for no known reason, and Fe(CO)4 with H2, which changes spin, 20,000 times too fast. Its 20 activation energies are off by 7 kJ/mol (42%), which missed. In that order CCSD(T), which lacks that Ti case, is off by 6%, 16%, elevenfold, eightfold and 21%. Four more cases have no calculated rate. Nearly all the rates are of silanes and germanes, and none is of Mo, W, Ru, Rh or Ir, nor of an exchange between centres, a silylation, an addition to an oxo or a transfer of O.", "In 47 random cases with a rate, most of them small, a separate search from other random starts gave one over ten times higher in 1 (2%), by 300,000 times, and over ten times lower in 2.", "DFT refines only the potential's lowest saddle for a stage, unless that fails. "], "molecules": {"Pt(CH3)2(cod)": {"spin": "singlet", "reacting_bonds": ["Pt–C 2.06 Å, order 0.93"], "charges_e": ["Pt +0.36"], "dipole_D": 3.82, "symmetry_number": 2}, "Si2H6": {"spin": "singlet", "reacting_bonds": ["Si–H 1.49 Å, order 0.95"], "charges_e": ["Si +0.20"], "dipole_D": 0.0, "symmetry_number": 6}, "PtH(CH3)(cod)": {"spin": "singlet", "reacting_bonds": ["Pt–H 1.59 Å, order 0.92"], "charges_e": ["Pt +0.27"], "dipole_D": 4.08, "symmetry_number": 1}, "CH3SiH2SiH3": {"spin": "singlet", "reacting_bonds": ["Si–C 1.88 Å, order 1.11"], "charges_e": ["Si +0.23"], "dipole_D": 0.92, "symmetry_number": 1}}, "reaction_enthalpy_at_298_K_kJ_mol": {"ωB97M-V": -35.7, "PW6B95-D3(BJ)": -34.0, "PBE0-D3(BJ)": -35.9, "r²SCAN-D4": -34.0, "range": "1.9 kJ/mol, 5% of their mean size", "signs": "agree"}, "of_which_zero_point_kJ_mol": 1.6, "reaction_entropy_at_298_K_J_mol_K": 27.0, "ωB97M-V_reaction_free_energy_at_1_bar_kJ_mol": {"100 °C": -45.7, "200 °C": -48.2, "300 °C": -50.7, "400 °C": -53.2}, "paths": [{"whole_spin": "singlet", "tries": 192, "path": "The lowest found. A lower one may exist.", "stages": [{"saddle_between": "the reactants' complex and an intermediate that of the reacting bonds has only the old Pt–C and the new Pt–H, by descents on the potential, whose saddle is like this one", "imaginary_mode_cm-1": "92i", "enthalpy_over_the_free_reactants_at_298_K_kJ_mol": {"ωB97M-V": 51.3, "PW6B95-D3(BJ)": 51.8, "PBE0-D3(BJ)": 46.0, "r²SCAN-D4": 54.0, "range": "8.0 kJ/mol, 16% of their mean size", "signs": "agree"}, "of_which_zero_point_kJ_mol": 9.0, "entropy_at_298_K_J_mol_K": -186.4, "parting": ["Pt–C 2.15 Å, order 0.89", "Si–H 1.58 Å, order 0.72"], "forming": ["Pt–H 1.81 Å, order 0.22", "Si–C 3.06 Å, order 0.04"], "other_bonds_between_the_two": ["Pt–Si 2.70 Å, order 0.29"], "charge_on_the_first_reactants_atoms_e": 0.08, "structure_Å": "Pt 0.00 0.00 0.00; C 1.38 0.39 -1.49; H 2.15 -0.40 -1.52; H 1.88 1.35 -1.30; H 0.91 0.44 -2.48; C -0.77 1.91 -0.62; H -0.47 2.17 -1.64; H -1.87 2.00 -0.57; H -0.35 2.68 0.06; C -1.33 -0.81 1.70; H -2.28 -1.10 1.23; C -1.11 0.54 1.90; H -1.90 1.22 1.59; C -0.07 1.14 2.81; H -0.46 1.17 3.85; H 0.07 2.19 2.50; C 1.29 0.43 2.77; H 1.33 -0.40 3.49; H 2.07 1.14 3.09; C 1.65 -0.09 1.38; H 2.50 0.41 0.90; C 1.36 -1.41 0.94; H 2.03 -1.82 0.17; C 0.64 -2.46 1.76; H 1.32 -2.92 2.50; H 0.34 -3.27 1.08; C -0.62 -1.92 2.47; H -0.38 -1.56 3.48; H -1.33 -2.75 2.62; Si -1.83 -0.68 -1.87; H -1.43 0.33 -2.88; H -2.13 -1.92 -2.65; H -0.67 -1.34 -1.02; Si -3.85 -0.23 -0.83; H -4.33 -1.47 -0.16; H -4.86 0.15 -1.85; H -3.80 0.85 0.20"}, {"saddle_between": "an intermediate that of the reacting bonds has only the old Pt–C and the new Pt–H and the products' complex, by descents on the potential, whose saddle is like this one", "imaginary_mode_cm-1": "73i", "enthalpy_over_the_free_reactants_at_298_K_kJ_mol": {"ωB97M-V": 51.4, "PW6B95-D3(BJ)": 48.7, "PBE0-D3(BJ)": 49.0, "r²SCAN-D4": 57.3, "range": "8.6 kJ/mol, 17% of their mean size", "signs": "agree"}, "of_which_zero_point_kJ_mol": 8.1, "entropy_at_298_K_J_mol_K": -170.7, "parting": ["Pt–C 2.30 Å, order 0.33", "Si–H 3.53 Å, order 0.00"], "forming": ["Pt–H 1.57 Å, order 0.86", "Si–C 2.06 Å, order 0.79"], "other_bonds_between_the_two": ["Pt–Si 2.40 Å, order 0.52"], "charge_on_the_first_reactants_atoms_e": 0.17, "structure_Å": "Pt 0.00 0.00 0.00; C -0.36 -0.57 -2.19; H -0.13 -1.56 -2.62; H -0.60 0.15 -2.99; H -1.30 -0.67 -1.62; C -0.62 1.92 -0.47; H -0.89 2.00 -1.54; H -1.51 2.18 0.12; H 0.15 2.68 -0.27; C 0.56 -1.58 1.53; H 1.56 -1.22 1.81; C 0.50 -2.22 0.29; H 1.46 -2.29 -0.24; C -0.51 -3.23 -0.19; H -0.03 -4.22 -0.09; H -0.66 -3.10 -1.27; C -1.88 -3.29 0.50; H -1.78 -3.65 1.53; H -2.49 -4.04 -0.02; C -2.63 -1.98 0.49; H -3.28 -1.80 -0.38; C -2.55 -1.00 1.40; H -3.16 -0.11 1.24; C -1.73 -0.97 2.67; H -2.35 -1.33 3.51; H -1.52 0.08 2.89; C -0.40 -1.74 2.70; H -0.57 -2.82 2.85; H 0.14 -1.41 3.60; Si 3.08 0.68 -0.18; H 4.41 0.94 -0.80; H 3.28 -0.47 0.74; H 2.73 1.88 0.63; Si 1.51 0.20 -1.85; H 0.18 0.73 1.38; H 2.20 -0.85 -2.66; H 1.44 1.43 -2.69"}], "lowest_complexes_found": [{"what": "an intermediate that of the reacting bonds has only the old Pt–C and the new Pt–H", "enthalpy_over_the_free_reactants_at_298_K_kJ_mol": {"ωB97M-V": -4.2, "PW6B95-D3(BJ)": 6.5, "PBE0-D3(BJ)": -0.6, "r²SCAN-D4": 2.3, "range": "10.7 kJ/mol, of values near zero", "signs": "differ"}, "entropy_at_298_K_J_mol_K": -173.1, "parting": ["Pt–C 2.16 Å, order 0.81", "Si–H 2.71 Å, order 0.04"], "forming": ["Pt–H 1.62 Å, order 0.75", "Si–C 3.01 Å, order 0.06"], "other_bonds_between_the_two": ["Pt–Si 2.30 Å, order 0.88"], "charge_on_the_first_reactants_atoms_e": 0.2}]}], "rates": {"°C": [100, 200, 300, 400], "log10_rate_constant_cm3_per_molecule_and_s": {"ωB97M-V": [-23.5, -21.8, -20.7, -19.9], "PW6B95-D3(BJ)": [-23.5, -21.8, -20.7, -19.9], "PBE0-D3(BJ)": [-22.8, -21.3, -20.3, -19.6], "r²SCAN-D4": [-23.9, -22.2, -21.0, -20.2], "range": [1.1, 0.9, 0.7, 0.6]}, "ωB97M-V_log10_chance_per_collision": [-13.9, -12.3, -11.3, -10.5], "ωB97M-V_limited_at_300_°C_by": "a saddle", "ωB97M-V_tunnelling_factor_at_the_highest_saddle": [1.0, 1.0, 1.0, 1.0]}, "doubts": ["Some of these results are doubtful; see the notes after them."], "notes_on_the_results": {"doubts": ["On the potential the singlet saddle's descent towards the products stops in a strained form, about 76 kJ/mol over them. The way between the two wasn't sought, so the barrier may be higher."]}, "run_times": ["search over shapes, conformers and spins, with the learned potential OrbMol-v2, 2 runs (26 to 29 atoms): 114 to 180 s each on 16 vCPUs (AMD EPYC, Intel Xeon).", "ωB97X-D3(BJ) relaxations and vibrations, and single points in four functionals, in PySCF, 2 runs (26 to 29 atoms): 2,354 to 2,460 s each on 8 vCPUs (AMD EPYC).", "search over shapes, conformers and spins, with the learned potential OrbMol-v2, 2 runs (8 to 11 atoms): 12 to 16 s each on 4 vCPUs (Intel Xeon).", "ωB97X-D3(BJ) relaxations and vibrations, and single points in four functionals, in PySCF, 2 runs (8 to 11 atoms): 60 to 149 s each on 4 vCPUs (AMD EPYC).", "search for a reaction's path, with the learned potential OrbMol-v2, 2 runs (37 atoms): 2,296 to 2,305 s each on 16 vCPUs (AMD EPYC).", "ωB97X-D3(BJ) saddle search and vibrations, and single points in four functionals, in PySCF, 2 runs (37 atoms): 4,066 to 5,176 s each on 16 vCPUs (AMD EPYC).", "ωB97X-D3(BJ) relaxation of a complex, its vibrations, and single points in four functionals, in PySCF (37 atoms): 5,075 s on 16 vCPUs (AMD EPYC)."]}